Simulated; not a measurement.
{"formula": "CaPdZn2", "space_group": "Pnma", "property": "plasma frequency and Fermi velocity", "method": {"name": "r²SCAN", "program": "The DFT code and BoltzTraP2 26.3.1", "known_error": "In our tests on 28 metals, its plasma frequencies missed the measured ones by 13% in the median and were mostly too high, most of all in the magnets Fe and FeSn, at 1.7 and 2.6 times the measured."}, "notes": ["BoltzTraP2 interpolated the bands from 777 irreducible k-points. The sums over the Fermi surface are at 300 K, without spin–orbit coupling. The plasma frequency is Drude's, unscreened. All electrons are taken to have one mean free path λ, which isn't calculated. Correlations that make electrons heavier are left out."], "structure": {"cell": {"a": 7.599, "b": 7.084, "c": 5.65}, "sites": [["Ca", "4c", 0.0382, 0.25, 0.1093], ["Pd", "4c", 0.3676, 0.25, 0.8502], ["Zn", "8d", 0.1587, 0.0591, 0.5836]], "relaxed_in": "r²SCAN", "starting_structure": "a guess, made by putting other elements into another crystal's structure, and relaxing or resizing it with learned potentials"}, "values": {"plasma_frequency_eV": 3.92, "rms_fermi_velocity_1e5_m_per_s": 4.92, "resistivity_times_mean_free_path_1e-16_ohm_m2": 17.1, "lowest_plasma_frequency_eV": 3.34, "highest_plasma_frequency_eV": 4.57, "resistivity_times_mean_free_path_along_best_axis_1e-16_ohm_m2": 13.2, "resistivity_times_mean_free_path_along_worst_axis_1e-16_ohm_m2": 21.5}, "ground_state": {"method": "r²SCAN", "program": "dft", "energy_above_hull_meV_per_atom": 10, "magnetic_order": "none"}, "notes_on_the_results": {"notes": ["The plasma frequency is 4.57 eV along b, 3.75 along a and 3.34 along c, with a root mean square of 3.92. On their own k-mesh, these sums have 0.46 states per eV and atom at the Fermi level.", "The resistivity times λ is 13.2 × 10⁻¹⁶ Ω m² along b, 19.0 along a and 21.5 along c, with a harmonic mean of 17.1."]}, "run_times": {"this_property": ["r²SCAN single point with band energies, 7 runs (16 atoms, 160 k-points): from 16 s (bands at 54 k-points) to 61 s (bands at 777 k-points) on 16 vCPUs (AMD EPYC), summing to 3.7 min.", "BoltzTraP2, band interpolation and Boltzmann transport, 4 runs (16 atoms, 8 bands): from 4 s (54 irreducible k-points) to 8 s (777 irreducible k-points) on 4 vCPUs (AMD EPYC), summing to 22 s.", "Together these used 60 vCPU-minutes."]}}